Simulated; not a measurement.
{"formula": "LaNi4Ge2", "space_group": "I4/mcm", "property": "Bader charges", "method": {"name": "r²SCAN, with Bader's analysis of the density", "program": "our DFT code", "known_error": "In our tests on over 100 crystals, our DFT code's and VASP's mean charges of an element differed by 0.01 e in the median, and by about 0.3 e at most, in perchlorates, where our DFT code's match a calculation with all the electrons."}, "notes": ["A Bader charge is not an oxidation state: in a salt it's usually smaller, and in an alloy it also counts how the atoms share the space.", "Our own script averages the atoms' charges, and gives any maximum of the density on a bond between two like atoms of a non-metal or metalloid to those atoms.", "Electrons between the atoms, as in an electride, count as an atom's unless the density has a maximum there."], "values": {"mean_charges_e": {"La": 1.38, "Ni": -0.25, "Ge": -0.19}, "mean_basin_volumes_Å3": {"La": 20.6, "Ni": 12.3, "Ge": 16.3}}, "structure": {"cell": {"a": 7.421, "c": 7.443}, "sites": [["La", "4a", 0, 0, 0.25], ["Ni", "16l", 0.1392, 0.6392, 0.1601], ["Ge", "8h", 0.3426, 0.8426, 0]], "relaxed_in": "r²SCAN", "starting_structure": "a guess, made by putting other elements into another crystal's structure, and relaxing or resizing it with learned potentials"}, "ground_state": {"method": "r²SCAN", "program": "our DFT code", "energy_above_hull_meV_per_atom": 49, "magnetic_order": "none"}, "run_times": {"this_property": ["Our DFT code, r²SCAN single point with Bader charges (14 atoms, 8×8×8 k-mesh): 54 s on 4 vCPUs (Intel Xeon)."]}}